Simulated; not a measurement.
{"material": "amorphous Si₁₈Se₈₂", "family": "chalcogenide glasses", "design": {"Ge": 0, "As": 0, "Sb": 0, "Si": 18, "Ga": 0, "chalcogens": {"Se": 100}}, "nominal_atomic_percent": {"Si": 18, "Se": 82.0}, "method": "One small cell of this glass, which a learned potential quenched from the melt. r²SCAN-D3 in the DFT code relaxed the atoms without spin, in a cell whose volume the potential had set, and HSE06 was run on the result. A gap lies between a cell's highest filled and lowest empty levels at Γ. The gap without tail states leaves about four orbitals per hundred atoms out of each band. The formation energy is from the elements' crystals, with no correction. The quench is many orders of magnitude faster than any real melt's, and the glass has no hydrogen or pores, so a deposited film may be denser or lighter. This composition may crystallise or unmix when it is really melted. In tests r²SCAN-D3 lowered the potential's resting cells by 20 to 75 meV/atom, so the potential's structures are approximate.", "check_against_measurements": "None of these values has been checked against measurements.", "atoms_in_the_cell": {"Se": 67, "Si": 15}, "shows_crystalline_order": false, "formation_energy_ev_per_atom": -0.185, "r2scan_gap_ev": 1.44, "r2scan_gap_without_tail_states_ev": 2.006, "hse06_gap_ev": 2.077, "hse06_gap_without_tail_states_ev": 2.67, "relaxation": {"converged": true, "steps": 16, "energy_change_ev": -2.368, "largest_force_left_ev_per_angstrom": 0.043}, "structure_from_the_learned_potential": {"cubic_cell_side_angstrom": 13.878, "positions_angstrom": {"Se": [[2.544, 6.014, 6.774], [13.235, 10.53, 8.67], [11.266, 9.201, 11.647], [10.798, 10.328, 4.28], [11.507, 0.414, 12.293], [9.559, 7.308, 5.099], [9.061, 9.935, 12.098], [9.059, 1.705, 1.119], [1.064, 0.158, 6.772], [6.551, 2.269, 4.286], [0.909, 7.517, 12.701], [8.344, 7.361, 8.501], [0.698, 1.095, 13.848], [0.445, 10.942, 3.401], [13.364, 6.505, 4.382], [12.867, 7.127, 6.612], [7.279, 3.585, 12.196], [10.783, 3.181, 9.81], [4.771, 13.169, 3.77], [8.04, 6.189, 6.508], [4.418, 11.519, 13.264], [11.131, 12.575, 5.005], [0.562, 4.321, 2.031], [11.647, 11.657, 0.74], [4.458, 5.771, 10.036], [9.875, 5.669, 3.438], [13.654, 3.41, 6.768], [12.499, 3.164, 2.823], [5.264, 3.106, 7.699], [1.347, 0.672, 4.501], [11.37, 3.822, 6.275], [5.583, 9.502, 7.462], [6.308, 9.828, 1.886], [8.211, 13.586, 2.081], [6.448, 7.366, 12.852], [3.082, 6.049, 1.331], [5.313, 1.463, 0.768], [4.857, 9.111, 9.661], [4.008, 3.471, 9.647], [4.749, 0.848, 7.284], [2.324, 3.875, 12.565], [7.943, 9.593, 7.82], [12.436, 4.066, 12.828], [0.572, 9.851, 12.661], [3.154, 7.511, 13.363], [12.334, 8.329, 1.479], [2.837, 2.485, 4.592], [10.964, 10.218, 8.034], [9.407, 0.107, 11.22], [8.514, 8.952, 1.759], [2.67, 12.333, 11.932], [8.329, 12.693, 7.562], [6.949, 4.76, 1.613], [0.59, 5.707, 9.665], [2.555, 8.835, 9.338], [5.914, 9.433, 4.188], [9.728, 6.277, 13.311], [8.477, 1.201, 7.712], [2.172, 11.968, 6.903], [1.331, 12.014, 1.47], [2.986, 7.533, 3.154], [11.871, 13.846, 8.341], [3.399, 10.889, 1.413], [5.103, 7.219, 4.116], [3.545, 0.56, 11.261], [0.309, 1.775, 10.14], [0.38, 10.496, 6.557]], "Si": [[6.236, 0.66, 2.698], [8.495, 8.194, 13.469], [2.591, 6.566, 8.988], [7.59, 5.48, 13.427], [1.728, 1.77, 11.924], [7.138, 2.798, 0.459], [0.398, 5.528, 7.402], [12.348, 9.756, 13.587], [12.279, 10.364, 2.52], [11.824, 4.803, 4.266], [4.685, 1.198, 5.027], [10.11, 1.08, 9.275], [12.272, 2.344, 11.311], [10.568, 12.334, 7.228], [0.493, 3.378, 13.833]]}}, "structure_relaxed_by_dft": {"cubic_cell_side_angstrom": 13.878, "positions_angstrom": {"Se": [[2.708, 6.268, 6.64], [13.264, 10.046, 8.773], [10.842, 9.835, 11.807], [10.651, 10.835, 4.225], [11.537, 0.59, 12.304], [8.931, 6.561, 4.408], [8.478, 10.148, 11.988], [8.908, 1.856, 1.116], [0.981, 0.136, 6.875], [6.838, 2.208, 4.407], [0.399, 7.676, 12.572], [8.784, 6.697, 8.103], [0.551, 1.09, 13.675], [0.424, 11.254, 3.651], [13.155, 6.4, 4.106], [12.842, 7.129, 6.329], [6.965, 3.799, 12.282], [10.881, 3.197, 9.671], [4.958, 13.149, 3.88], [7.779, 5.705, 6.287], [4.086, 11.508, 13.352], [11.363, 12.842, 5.291], [0.661, 4.237, 2.016], [11.853, 12.212, 0.892], [4.478, 5.398, 9.842], [9.791, 4.688, 3.272], [0.171, 3.569, 6.5], [12.791, 2.828, 2.854], [5.647, 2.526, 8.282], [1.664, 0.656, 4.713], [11.704, 3.645, 6.263], [5.837, 8.997, 7.598], [6.636, 10.503, 1.991], [8.209, 13.575, 1.847], [6.016, 7.615, 13.234], [2.926, 6.208, 1.163], [5.181, 1.54, 0.991], [5.323, 8.665, 9.93], [3.548, 3.321, 9.174], [5.064, 0.452, 7.385], [2.439, 3.831, 12.606], [8.105, 8.996, 7.845], [12.533, 4.244, 12.77], [0.06, 9.999, 12.366], [2.684, 7.529, 13.1], [12.144, 8.768, 1.557], [3.154, 2.479, 4.847], [11.139, 10.018, 7.789], [9.351, 0.388, 11.372], [8.606, 9.244, 1.706], [2.758, 12.212, 11.458], [8.478, 12.57, 7.753], [6.772, 4.855, 1.703], [0.609, 5.993, 9.446], [3.005, 8.702, 9.732], [5.798, 9.654, 4.027], [9.354, 6.566, 13.164], [8.723, 1.05, 7.628], [2.161, 12.098, 7.546], [1.635, 12.319, 1.982], [2.891, 7.365, 3.199], [11.961, 13.555, 8.773], [2.743, 10.433, 0.981], [5.183, 7.447, 3.751], [3.559, 0.514, 11.154], [0.35, 1.994, 10.093], [0.878, 10.223, 6.96]], "Si": [[6.367, 0.66, 2.763], [8.136, 8.465, 13.47], [2.747, 6.568, 8.903], [7.252, 5.695, 13.53], [1.778, 1.772, 11.846], [6.923, 2.897, 0.525], [0.551, 5.725, 7.176], [12.053, 10.232, 13.69], [12.273, 10.793, 2.638], [11.871, 4.469, 4.157], [4.967, 1.15, 5.199], [10.195, 1.022, 9.368], [12.33, 2.516, 11.286], [10.73, 12.244, 7.398], [0.53, 3.406, 13.784]]}}, "run_times": ["a learned potential's quench at 0.5 K/ps in LAMMPS, 4 melts to a run, 4 runs (400 atoms): 5,364 to 5,539 s each on 4 vCPUs (AMD EPYC).", "a learned potential's quench of 6 small cells in LAMMPS (79 atoms): 212 s on 4 vCPUs (AMD EPYC).", "r²SCAN-D3 relaxation, 6 runs (78 to 82 atoms): 201 to 990 s each on 16 vCPUs (AMD EPYC, Intel Xeon).", "r²SCAN-D3 single point, 6 runs (78 to 82 atoms): 7 to 16 s each on 16 vCPUs (AMD EPYC, Intel Xeon).", "HSE06 single point, 6 runs (78 to 82 atoms): 23 to 74 s each on 16 vCPUs (AMD EPYC, Intel Xeon)."]}